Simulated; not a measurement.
{"property": "nucleation of a metal on a surface: a small cluster, flat against heaped", "metal": "Au", "atoms": 2, "substrate": "bare Si(100), with buckled dimers (p(2×2))", "series": ["Au clusters on bare Si(100), with buckled dimers (p(2×2)), by the number of atoms", "Clusters of 2 atoms on bare Si(100), with buckled dimers (p(2×2)), by the metal", "Clusters of 2 Au atoms, by the substrate"], "slab": "The slab was cut from the bulk crystal, with 7 atomic layers and an H-capped back. The lowest 2 layers and their H are held. Its cell has 72 atoms. The p(2×2) buckling stands in for the real face's closely related c(4×2).", "method": "Plane-wave PAW DFT, with a dipole correction, a 2×2 k-mesh shifted off Γ and 0.03 eV of Gaussian smearing, from which the energies are extrapolated to none. r²SCAN+rVV10 (cutoff 510 eV) chose the structures. PBEsol (510 eV) and rev-vdW-DF2 (510 eV) relaxed those again wherever they give a value, with no wider search. All are on r²SCAN+rVV10's lattice. HSE06+D3(BJ) (510 eV) gives single points on r²SCAN+rVV10's structures. In the DFT code each final energy had a search for lower electronic states with collinear spins, which doesn't try every magnetic order. There is no spin–orbit, zero-point or thermal term, and no vibrations were calculated. The free atom is in each method's lowest state, which needn't be the real atom's.", "search": "The learned potentials PET-MAD-S v1.6.0 and PET-OMat-S v1.0.0 (with D3) and a third one relaxed 350 random, grown and altered starts, and any that split or came within 4.3 Å of its periodic image was dropped. r²SCAN+rVV10 at 450 eV on a 1×1 k-mesh shifted off Γ began to relax 13 of their low structures, and went on with 9, of which 2 had the full settings. A potential also chose some of the relaxations' steps, but every structure here ends on DFT's own forces (at most 0.06 eV/Å, or 0.08 in the other relaxed methods).", "definitions": "A cluster is heaped if an atom sits on top of others, or stands over 1.2 Å above one and clearly further from the slab, so an upright one counts. Any other is called flat, and can be tilted, puckered or even three-dimensional. Either may be a saddle. One under which a bond of the slab has parted counts apart, as reacted. Reactions, alloying and defects weren't searched for. But for their difference, the energies are of the lower of flat and heaped, and a positive binding is a gain.", "known_errors": "This method missed our own marks against measurements. In r²SCAN+rVV10, dimers' binding on metals had a median error of 47% (0.09 eV; always guessing the measured median gives 34%), too strong in 6 of 14, with the right sign in 10 of 11 changes over 0.1 eV. Lone atoms' binding, nearly all on metals, had a median error of 26% (0.53 eV; always guessing the measured median gives 15%), too strong in 21 of 26, with the right sign in 48 of 62 changes over 0.1 eV. Whether the flat cluster of six is the lower gave the observed wetting in 50 of 59 pairs, and wrongly said 'wets' in 9 and 'does not wet' in 0, while guessing that metals alone are wetted gets 50. No nitride, silica or passivated face was among these. A search of twice the effort from another seed, on 25 random pairs of this sort, ended over 0.1 eV lower for 8 of 129 structures and as much higher for 1 (by at most 1.2 eV, or 11% of that one's binding against free atoms). It found 6 forms that the first hadn't, and missed 3. With a denser mesh (and a metal one layer thicker) or a wider sheet, the binding per atom of 12 clusters of four against free atoms moved by at most 0.09 eV (2%). Heaped less flat moved by at most 0.11 eV (10% of its mean size), but for one case whose new search missed the lowest heap, by 2.0 eV.", "doubts": ["Some of these results are doubtful; see the notes after them."], "energies_eV": {"binding per atom, against lone adatoms": {"r²SCAN+rVV10": 0.06, "PBEsol": 0.06, "rev-vdW-DF2": 0.05, "HSE06+D3(BJ)": 0.06}, "binding of the last atom, against a lone adatom": {"r²SCAN+rVV10": 0.13, "PBEsol": 0.12, "rev-vdW-DF2": 0.1, "HSE06+D3(BJ)": 0.13}, "energy per atom over the bulk metal": {"r²SCAN+rVV10": 0.01, "PBEsol": 0.08, "rev-vdW-DF2": -0.02}, "binding per atom, against free atoms": {"r²SCAN+rVV10": 3.81, "PBEsol": 3.65, "rev-vdW-DF2": 3.39, "HSE06+D3(BJ)": 3.45}}, "agreement_on_the_sign": {"binding per atom, against lone adatoms": "all 4 methods agree"}, "changes_of_form": ["Of the heaped structures that r²SCAN+rVV10 followed, 2 became flat and 2 fell apart. So the one that is given may be barely stable, or a saddle."], "structures_in_r²SCAN+rVV10": {"surface_cell_ang": [[10.87, 0.0], [0.0, 10.87]], "flat": {"shape": "a line", "raised_atoms": 0, "distances_between_neighbours_ang": [3.42], "each_atom's_nearest_in_the_slab_ang": ["Si 2.42, Si 2.44", "Si 2.42, Si 2.44"], "heights_over_the_clean_slab's_highest_atom_but_H_ang": [0.72, 0.72], "largest_move_of_a_slab_atom_but_H_ang": 0.93, "atoms'_Hirshfeld_moments_muB": [0.0, 0.0], "moment_of_the_cell_muB": 0.0, "highest_filled_and_lowest_empty_level_on_the_mesh_from_the_vacuum_eV": [-5.18, -4.64], "binding_within_the_cluster_lifted_off_and_frozen_eV": 0.84, "binding_of_that_frozen_cluster_to_the_slab_eV": 6.78, "distance_to_its_periodic_image_ang": 8.8, "atoms_from_its_middle_ang": ["Au -1.21 -1.21 0.00", "Au 1.21 1.21 0.00"], "nearest_slab_atoms_ang": ["Si -0.26 2.90 -0.93", "Si -2.90 0.26 -0.93", "Si 0.27 -2.93 -0.89", "Si 2.94 -0.27 -0.90"]}, "heaped": {"shape": "a line", "raised_atoms": 1, "distances_between_neighbours_ang": [2.52], "each_atom's_nearest_in_the_slab_ang": ["Si 4.77", "Si 2.26"], "heights_over_the_clean_slab's_highest_atom_but_H_ang": [4.34, 2.02], "largest_move_of_a_slab_atom_but_H_ang": 0.14, "bader_charge_e": -0.79, "atoms'_Hirshfeld_moments_muB": [0.0, 0.0], "moment_of_the_cell_muB": 0.0, "highest_filled_and_lowest_empty_level_on_the_mesh_from_the_vacuum_eV": [-5.88, -5.68], "binding_within_the_cluster_lifted_off_and_frozen_eV": 2.45, "binding_of_that_frozen_cluster_to_the_slab_eV": 2.5, "distance_to_its_periodic_image_ang": 10.4, "atoms_from_its_middle_ang": ["Au -0.37 0.33 1.16", "Au 0.37 -0.33 -1.16"], "nearest_slab_atoms_ang": ["Si 0.86 -0.79 -3.31"]}}, "states_in_HSE06+D3(BJ)": {"flat": {"moment_of_the_cell_muB": 0.0, "highest_filled_and_lowest_empty_level_on_the_mesh_from_the_vacuum_eV": [-5.28, -4.41]}, "heaped": {"moment_of_the_cell_muB": 0.0, "highest_filled_and_lowest_empty_level_on_the_mesh_from_the_vacuum_eV": [-5.98, -5.55]}, "clean slab": {"band_edges_from_the_vacuum_on_a_2x2_mesh_through_Gamma_eV": [-5.52, -4.79]}}, "lone_adatom": {"binding_against_the_free_atom_eV": {"r²SCAN+rVV10": 3.75, "PBEsol": 3.59, "rev-vdW-DF2": 3.33, "HSE06+D3(BJ)": 3.39}, "in_r²SCAN+rVV10": {"each_atom's_nearest_in_the_slab_ang": ["Si 2.40, Si 2.44"], "heights_over_the_clean_slab's_highest_atom_but_H_ang": [0.76], "largest_move_of_a_slab_atom_but_H_ang": 0.86, "bader_charge_e": -0.5, "atoms'_Hirshfeld_moments_muB": [0.0], "moment_of_the_cell_muB": 1.0, "highest_filled_and_lowest_empty_level_on_the_mesh_from_the_vacuum_eV": [-5.2, -4.73]}}, "free_atom's_unpaired_electrons": {"r²SCAN+rVV10": 1.0, "PBEsol": 1.0, "rev-vdW-DF2": 1.0, "HSE06+D3(BJ)": 1.0}, "bulk_metal_cohesive_energy_eV": {"r²SCAN+rVV10": 3.82, "PBEsol": 3.73, "rev-vdW-DF2": 3.37}, "clean_slab_in_r²SCAN+rVV10": {"band_edges_from_the_vacuum_on_a_2x2_mesh_through_Gamma_eV": [-5.36, -4.98]}, "notes_on_the_results": {"doubts": ["Under the lone adatom, a slab atom over 4.5 Å away moved by 0.5 Å, so its energy may include a change of the surface itself.", "Under the flat cluster, a slab atom over 4.5 Å away moved by 0.8 Å, so its energy may include a change of the surface itself.", "With 2 Au, a heaped structure that was about 0.6 eV lower on the rough settings didn't keep that form as it was relaxed further. So the heaped one that is left lies high, and the energies that would rest on it are left out.", "The program questioned the state or energy of the lone adatom in HSE06+D3(BJ) (dispersion_reference_change), the heaped cluster in HSE06+D3(BJ) (dispersion_reference_change) and the clean slab in HSE06+D3(BJ) (dispersion_reference_change)."]}, "run_times": ["relaxations with a learned potential, and not DFT, 5 runs (73 to 74 atoms): 1 to 10 s each on one shared H100.", "search for a cluster's structures on the learned potential PET-MAD-S v1.6.0, 2 runs (73 to 74 atoms): 93 to 321 s each on 8 vCPUs (Intel Xeon).", "search for a cluster's structures on the learned potential PET-OMat-S v1.0.0, 2 runs (73 to 74 atoms): 69 to 199 s each on 8 vCPUs (Intel Xeon).", "r²SCAN+rVV10 points of a first look at a cluster, in the DFT code, 11 runs (73 to 74 atoms): 50 to 176 s each on 8 vCPUs (AMD EPYC, Intel Xeon).", "r²SCAN+rVV10 points of a first look at a cluster (first steps chosen on PET-MAD-S v1.6.0, corrected to them), in the DFT code, 4 runs (73 to 74 atoms): 74 to 210 s each on 8 vCPUs (AMD EPYC, AMD EPYC 9755, Intel Xeon).", "r²SCAN+rVV10 points of a first look at a cluster (first steps chosen on PET-OMat-S v1.0.0, corrected to them), in the DFT code, 6 runs (73 to 74 atoms): 74 to 165 s each on 8 vCPUs (AMD EPYC, AMD EPYC 9755, Intel Xeon).", "r²SCAN+rVV10 points that relax a cluster (first steps chosen on PET-OMat-S v1.0.0, corrected to them), in the DFT code, 4 runs (74 atoms): 98 to 704 s each on 8 vCPUs (AMD EPYC, AMD EPYC 9755).", "r²SCAN+rVV10 points that relax a cluster (first steps chosen on PET-MAD-S v1.6.0, corrected to them), in the DFT code, 4 runs (73 to 74 atoms): 182 to 1,180 s each on 8 vCPUs (AMD EPYC, AMD EPYC 9755, Intel Xeon).", "r²SCAN+rVV10 points that relax a cluster, in the DFT code (74 atoms): 232 s on 8 vCPUs (AMD EPYC 9755).", "r²SCAN+rVV10 points that relax a cluster, with the search for lower states, in the DFT code (74 atoms): 159 s on 16 vCPUs (AMD EPYC).", "r²SCAN+rVV10 points that relax a cluster, with the search for lower states (first steps chosen on PET-OMat-S v1.0.0, corrected to them), in the DFT code (74 atoms): 221 s on 16 vCPUs (Intel Xeon).", "PBEsol points that relax a cluster, with the search for lower states, in the DFT code (74 atoms): 76 s on 16 vCPUs (AMD EPYC).", "rev-vdW-DF2 points that relax a cluster, with the search for lower states, in the DFT code (74 atoms): 167 s on 16 vCPUs (Intel Xeon 6975P-C).", "HSE06+D3(BJ) single point of a cluster on its slab, with the search for lower states, in the DFT code, 3 runs (73 to 74 atoms): 533 to 1,103 s each on 32 vCPUs (AMD EPYC 9755, Intel Xeon).", "r²SCAN+rVV10 single points of a cluster lifted off its slab, with the search for lower states, in the DFT code, 2 runs (2 atoms): 81 to 93 s each on 8 vCPUs (AMD EPYC 9755).", "PBEsol points that relax a cluster, with the search for lower states (first steps chosen on PET-OMat-S v1.0.0, corrected to them), in the DFT code (74 atoms): 154 s on 16 vCPUs (Intel Xeon).", "rev-vdW-DF2 points that relax a cluster, with the search for lower states (first steps chosen on PET-OMat-S v1.0.0, corrected to them), in the DFT code (74 atoms): 283 s on 16 vCPUs (Intel Xeon).", "r²SCAN+rVV10 relaxation of a clean slab (72 atoms): 71 s on 16 vCPUs (AMD EPYC).", "test of whether clusters break a slab's bonds, on the learned potential PET-MAD-S v1.6.0 (76 atoms): 150 s on 4 vCPUs (AMD EPYC).", "test of whether clusters break a slab's bonds, on the learned potential PET-OMat-S v1.0.0 (76 atoms): 95 s on 4 vCPUs (AMD EPYC).", "drawing of a cluster's random starts, 14 runs (73 to 78 atoms): 1 to 3 s each on 4 vCPUs (AMD EPYC, Intel Xeon).", "r²SCAN+rVV10 points that relax a cluster, with the search for lower states (first steps chosen on PET-MAD-S v1.6.0, corrected to them), in the DFT code (73 atoms): 248 s on 16 vCPUs (Intel Xeon 6975P-C).", "PBEsol relaxation of a clean slab, 2 runs (72 atoms): 16 to 53 s each on 16 vCPUs (AMD EPYC).", "PBEsol points that relax a cluster, with the search for lower states (first steps chosen on PET-MAD-S v1.6.0, corrected to them), in the DFT code (73 atoms): 112 s on 16 vCPUs (Intel Xeon).", "rev-vdW-DF2 relaxation of a clean slab, 2 runs (72 atoms): 32 to 65 s each on 16 vCPUs (AMD EPYC).", "rev-vdW-DF2 points that relax a cluster, with the search for lower states (first steps chosen on PET-MAD-S v1.6.0, corrected to them), in the DFT code (73 atoms): 116 s on 16 vCPUs (AMD EPYC).", "r²SCAN+rVV10 single point of a clean slab, with the search for lower states, in the DFT code (72 atoms): 67 s on 16 vCPUs (AMD EPYC).", "r²SCAN+rVV10 states of a free atom in the DFT code (1 atoms): 33 s on 8 vCPUs (AMD EPYC).", "r²SCAN+rVV10 relaxation of a bulk metal in the DFT code (1 atoms): 11 s on 8 vCPUs (AMD EPYC).", "r²SCAN+rVV10 single point of a clean slab, for its band edges, in the DFT code (72 atoms): 10 s on one H200.", "PBEsol single point of a clean slab, with the search for lower states, in the DFT code (72 atoms): 50 s on 16 vCPUs (AMD EPYC).", "PBEsol states of a free atom in the DFT code (1 atoms): 11 s on 8 vCPUs (AMD EPYC).", "PBEsol relaxation of a bulk metal in the DFT code (1 atoms): 8 s on 8 vCPUs (AMD EPYC).", "rev-vdW-DF2 single point of a clean slab, with the search for lower states, in the DFT code (72 atoms): 58 s on 16 vCPUs (AMD EPYC).", "rev-vdW-DF2 states of a free atom in the DFT code (1 atoms): 26 s on 8 vCPUs (AMD EPYC).", "rev-vdW-DF2 relaxation of a bulk metal in the DFT code (1 atoms): 9 s on 8 vCPUs (AMD EPYC).", "HSE06+D3(BJ) single point of a clean slab, with the search for lower states, in the DFT code (72 atoms): 29 s on one H100.", "HSE06+D3(BJ) states of a free atom in the DFT code (1 atoms): 36 s on 8 vCPUs (AMD EPYC).", "HSE06+D3(BJ) single point of a clean slab, for its band edges, in the DFT code (72 atoms): 12 s on one H200."]}